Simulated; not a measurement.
{"series": "Mg clusters on Rh(111)", "what_changes": "the number of atoms", "about": "These values are gathered from the members' own records, and the series may have further members that aren't given here. A pair of members is compared in the methods that have both. The methods disagree on it if two put it in opposite orders, each by more than any stated margin, and it's otherwise too close to tell if one is within that margin. Signs are counted likewise. A percentage is null where the mean size is within the margin. Agreement between methods doesn't show that they're right.", "quantities": [{"quantity": "binding of the last atom, against a lone adatom, in eV", "methods_and_checks": ["Slab DFT in our DFT code, on the lowest flat and heaped clusters that a search with learned potentials and DFT found. Each semilocal method relaxed those, and any hybrid's or VASP's values are single points. A positive binding is a gain. One that breaks or much stretches a bond of the slab counts as reacted, and is used only where no other was found, or where most clusters react. A cluster is heaped if an atom sits on top of others, or stands over 1.2 Å above one and clearly further from the slab, so an upright one counts. Any other is called flat, and can be tilted, puckered or even three-dimensional. Either may be a saddle. This method missed our own marks against measurements. In r²SCAN+rVV10, dimers' binding on metals had a median error of 47% (0.09 eV; always guessing the measured median gives 34%), too strong in 6 of 14, with the right sign in 10 of 11 changes over 0.1 eV. Lone atoms' binding, nearly all on metals, had a median error of 26% (0.53 eV; always guessing the measured median gives 15%), too strong in 21 of 26, with the right sign in 48 of 62 changes over 0.1 eV. Whether the flat cluster of six is the lower gave the observed wetting in 50 of 59 pairs, and wrongly said 'wets' in 9 and 'does not wet' in 0, while guessing that metals alone are wetted gets 50. No nitride, silica or passivated face was among these. The search can miss a form's lowest cluster, and the slab, its mesh or a sheet's cell can be too small. A search of twice the effort from another seed, on 25 random pairs whose surface mostly stays intact, ended over 0.1 eV lower for 8 of 129 structures and as much higher for 1 (by at most 1.2 eV, or 11% of that one's binding against free atoms). It found 6 forms that the first hadn't, and missed 3. With a denser mesh (and a metal one layer thicker) or a wider sheet, the binding per atom of 12 clusters of four against free atoms moved by at most 0.09 eV (2%). Heaped less flat moved by at most 0.11 eV (10% of its mean size), but for one case whose new search missed the lowest heap, by 2.0 eV."], "members": [{"member": "2 atoms", "note": "Its own record lists doubts.", "PBEsol": -0.1, "r²SCAN+rVV10": -0.06, "RPBE": -0.02}, {"member": "3 atoms", "note": "Its own record lists doubts.", "PBEsol": -0.04, "r²SCAN+rVV10": 0.0, "RPBE": 0.06}, {"member": "4 atoms", "note": "Its own record lists doubts.", "PBEsol": -0.15, "r²SCAN+rVV10": -0.14, "RPBE": -0.07}, {"member": "5 atoms", "note": "Its own record lists doubts.", "PBEsol": -0.1, "r²SCAN+rVV10": -0.06, "RPBE": 0.01}, {"member": "6 atoms", "note": "Its own record lists doubts.", "PBEsol": -0.11, "r²SCAN+rVV10": -0.07, "RPBE": 0.0}], "agreement": {"margin": 0.05, "all methods": {"on_each_member's_sign": {"agree": 1, "disagree": 0, "too_close_to_tell": 4}, "on_each_pair's_order": {"agree": 3, "disagree": 0, "too_close_to_tell": 7}}, "r²SCAN+rVV10 against PBEsol": {"on_each_member's_sign": {"agree": 4, "disagree": 0, "too_close_to_tell": 1}, "on_each_pair's_order": {"agree": 4, "disagree": 0, "too_close_to_tell": 6}, "mean_difference": 0.034, "mean_absolute_difference_as_percent_of_the_mean_size": 34.0, "mean_absolute_difference_in_changes_between_members_as_percent_of_their_mean_size": null}, "RPBE against PBEsol": {"on_each_member's_sign": {"agree": 1, "disagree": 0, "too_close_to_tell": 4}, "on_each_pair's_order": {"agree": 3, "disagree": 0, "too_close_to_tell": 7}, "mean_difference": 0.096, "mean_absolute_difference_as_percent_of_the_mean_size": 96.0, "mean_absolute_difference_in_changes_between_members_as_percent_of_their_mean_size": null}}}, {"quantity": "energy per atom over the bulk metal, in eV", "methods_and_checks": ["Slab DFT in our DFT code, on the lowest flat and heaped clusters that a search with learned potentials and DFT found. Each semilocal method relaxed those, and any hybrid's or VASP's values are single points. A positive binding is a gain. One that breaks or much stretches a bond of the slab counts as reacted, and is used only where no other was found, or where most clusters react. A cluster is heaped if an atom sits on top of others, or stands over 1.2 Å above one and clearly further from the slab, so an upright one counts. Any other is called flat, and can be tilted, puckered or even three-dimensional. Either may be a saddle. This method missed our own marks against measurements. In r²SCAN+rVV10, dimers' binding on metals had a median error of 47% (0.09 eV; always guessing the measured median gives 34%), too strong in 6 of 14, with the right sign in 10 of 11 changes over 0.1 eV. Lone atoms' binding, nearly all on metals, had a median error of 26% (0.53 eV; always guessing the measured median gives 15%), too strong in 21 of 26, with the right sign in 48 of 62 changes over 0.1 eV. Whether the flat cluster of six is the lower gave the observed wetting in 50 of 59 pairs, and wrongly said 'wets' in 9 and 'does not wet' in 0, while guessing that metals alone are wetted gets 50. No nitride, silica or passivated face was among these. The search can miss a form's lowest cluster, and the slab, its mesh or a sheet's cell can be too small. A search of twice the effort from another seed, on 25 random pairs whose surface mostly stays intact, ended over 0.1 eV lower for 8 of 129 structures and as much higher for 1 (by at most 1.2 eV, or 11% of that one's binding against free atoms). It found 6 forms that the first hadn't, and missed 3. With a denser mesh (and a metal one layer thicker) or a wider sheet, the binding per atom of 12 clusters of four against free atoms moved by at most 0.09 eV (2%). Heaped less flat moved by at most 0.11 eV (10% of its mean size), but for one case whose new search missed the lowest heap, by 2.0 eV."], "members": [{"member": "2 atoms", "note": "Its own record lists doubts.", "PBEsol": -0.97, "r²SCAN+rVV10": -0.98, "RPBE": -0.73}, {"member": "3 atoms", "note": "Its own record lists doubts.", "PBEsol": -0.97, "r²SCAN+rVV10": -1.0, "RPBE": -0.76}, {"member": "4 atoms", "note": "Its own record lists doubts.", "PBEsol": -0.95, "r²SCAN+rVV10": -0.96, "RPBE": -0.73}, {"member": "5 atoms", "note": "Its own record lists doubts.", "PBEsol": -0.94, "r²SCAN+rVV10": -0.96, "RPBE": -0.74}, {"member": "6 atoms", "note": "Its own record lists doubts.", "PBEsol": -0.94, "r²SCAN+rVV10": -0.96, "RPBE": -0.74}], "agreement": {"margin": 0.04, "all methods": {"on_each_member's_sign": {"agree": 5, "disagree": 0}, "on_each_pair's_order": {"agree": 0, "disagree": 0, "too_close_to_tell": 10}}, "r²SCAN+rVV10 against PBEsol": {"on_each_member's_sign": {"agree": 5, "disagree": 0}, "on_each_pair's_order": {"agree": 0, "disagree": 0, "too_close_to_tell": 10}, "mean_difference": -0.018, "mean_absolute_difference_as_percent_of_the_mean_size": 1.9, "mean_absolute_difference_in_changes_between_members_as_percent_of_their_mean_size": null}, "RPBE against PBEsol": {"on_each_member's_sign": {"agree": 5, "disagree": 0}, "on_each_pair's_order": {"agree": 0, "disagree": 0, "too_close_to_tell": 10}, "mean_difference": 0.214, "mean_absolute_difference_as_percent_of_the_mean_size": 22.4, "mean_absolute_difference_in_changes_between_members_as_percent_of_their_mean_size": null}}}, {"quantity": "heaped less flat, for the whole cluster (positive if flat is lower), in eV", "methods_and_checks": ["Slab DFT in our DFT code, on the lowest flat and heaped clusters that a search with learned potentials and DFT found. Each semilocal method relaxed those, and any hybrid's or VASP's values are single points. A positive binding is a gain. One that breaks or much stretches a bond of the slab counts as reacted, and is used only where no other was found, or where most clusters react. A cluster is heaped if an atom sits on top of others, or stands over 1.2 Å above one and clearly further from the slab, so an upright one counts. Any other is called flat, and can be tilted, puckered or even three-dimensional. Either may be a saddle. This method missed our own marks against measurements. In r²SCAN+rVV10, dimers' binding on metals had a median error of 47% (0.09 eV; always guessing the measured median gives 34%), too strong in 6 of 14, with the right sign in 10 of 11 changes over 0.1 eV. Lone atoms' binding, nearly all on metals, had a median error of 26% (0.53 eV; always guessing the measured median gives 15%), too strong in 21 of 26, with the right sign in 48 of 62 changes over 0.1 eV. Whether the flat cluster of six is the lower gave the observed wetting in 50 of 59 pairs, and wrongly said 'wets' in 9 and 'does not wet' in 0, while guessing that metals alone are wetted gets 50. No nitride, silica or passivated face was among these. The search can miss a form's lowest cluster, and the slab, its mesh or a sheet's cell can be too small. A search of twice the effort from another seed, on 25 random pairs whose surface mostly stays intact, ended over 0.1 eV lower for 8 of 129 structures and as much higher for 1 (by at most 1.2 eV, or 11% of that one's binding against free atoms). It found 6 forms that the first hadn't, and missed 3. With a denser mesh (and a metal one layer thicker) or a wider sheet, the binding per atom of 12 clusters of four against free atoms moved by at most 0.09 eV (2%). Heaped less flat moved by at most 0.11 eV (10% of its mean size), but for one case whose new search missed the lowest heap, by 2.0 eV."], "members": [{"member": "4 atoms", "note": "Its own record lists doubts.", "PBEsol": 1.86, "r²SCAN+rVV10": 1.95, "RPBE": 1.51}, {"member": "5 atoms", "note": "Its own record lists doubts.", "PBEsol": 1.3, "r²SCAN+rVV10": 1.39, "RPBE": 1.04}, {"member": "6 atoms", "note": "Its own record lists doubts.", "PBEsol": 1.3, "r²SCAN+rVV10": 1.4, "RPBE": 1.08}], "agreement": {"margin": 0.05, "all methods": {"on_each_member's_sign": {"agree": 3, "disagree": 0}, "on_each_pair's_order": {"agree": 2, "disagree": 0, "too_close_to_tell": 1}}, "r²SCAN+rVV10 against PBEsol": {"on_each_member's_sign": {"agree": 3, "disagree": 0}, "on_each_pair's_order": {"agree": 2, "disagree": 0, "too_close_to_tell": 1}, "mean_difference": 0.0933, "mean_absolute_difference_as_percent_of_the_mean_size": 6.3, "mean_absolute_difference_in_changes_between_members_as_percent_of_their_mean_size": 1.8}, "RPBE against PBEsol": {"on_each_member's_sign": {"agree": 3, "disagree": 0}, "on_each_pair's_order": {"agree": 2, "disagree": 0, "too_close_to_tell": 1}, "mean_difference": -0.277, "mean_absolute_difference_as_percent_of_the_mean_size": 18.6, "mean_absolute_difference_in_changes_between_members_as_percent_of_their_mean_size": 23.2}}}]}